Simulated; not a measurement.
{"formula": "K3RaCu7S6", "space_group": "C2/m", "property": "orbital make-up of the electronic states", "method": {"name": "r²SCAN, with Löwdin's projections of the states", "program": "our DFT code", "known_error": "In our tests on 61 crystals, our DFT code and VASP agreed within 0.05 eV on a centre and 1 point on a share nine times in ten, but another choice of orbitals often changes a share by 10 to 60% of itself, and typically moves a centre by 0.1 eV, or by 0.3 for an early metal's d and 0.7 for a metal's p."}, "notes": ["Our DFT code projects the states on free atoms' orbitals, made orthogonal by Löwdin's method, and our own script averages over energy, so counts and shares are approximate.", "A shell's centre is the mean energy of the middle 80% of its filled states, over all its element's atoms, and its marks are the means around their 10% and 90% points. Its count includes its share of the bonds, so a formally empty shell has one too.", "Energies are from the valence-band top, and states are counted down to −12 eV, or −17 for K 3p and S 3p. A shell may have gaps between its marks, so its centre is a mean and needn't be a level. Weight in a distant band can pull a mark far out, and the centre too.", "The shares of the highest filled and the lowest empty state are means over any states that are degenerate with them. Those within 0.3 eV can differ, since a flatter band nearby can outweigh that state.", "The empty d shell of Ra is projected on for the shares, and not for the counts.", "The d shell of Ra is wide enough to take in part of the neighbours' states, so its weight in the filled states can be too high.", "The values leave out spin–orbit coupling.", "The remaining notes are on the crystal's structure and ground state.", "Nearly all the compounds of Ra from which the hull is built are copies of like elements' compounds, so a missing competing phase is likelier than usual.", "r²SCAN puts Cu's and Ag's filled d levels too high, so such a compound's gap is typically 0.6 to 1.1 eV too narrow, and can close."], "caution": "Some of these results are doubtful; see the notes after them.", "structure": {"cell": {"a": 7.29, "b": 12.549, "c": 8.431, "beta": 106.81}, "sites": [["K", "2a", 0, 0, 0], ["K", "4g", 0, 0.3434, 0], ["Ra", "2d", 0, 0.5, 0.5], ["Cu", "2c", 0, 0, 0.5], ["Cu", "4f", 0.25, 0.25, 0.5], ["Cu", "8j", 0.062, 0.1676, 0.6856], ["S", "4i", 0.2166, 0, 0.7378], ["S", "8j", 0.2362, 0.182, 0.2603]], "relaxed_in": "r²SCAN", "starting_structure": "a guess, made by putting other elements into another crystal's structure, with its cell estimated from like compounds, by learned potentials and a fit to DFT's volumes"}, "values": {"filled_shells": {"K 3p": {"electrons_per_atom": 6.0, "centre_eV": -14.46, "lower_mark_eV": -14.7, "upper_mark_eV": -14.0}, "Cu 3d": {"electrons_per_atom": 9.7, "centre_eV": -2.44, "lower_mark_eV": -4.1, "upper_mark_eV": -1.2}, "S 3p": {"electrons_per_atom": 5.1, "centre_eV": -3.51, "lower_mark_eV": -5.5, "upper_mark_eV": -1.0}}, "shares_within_0.3_eV_of_the_valence_band_top_percent": {"Cu 3d": 52, "S 3p": 43, "the rest": 6}, "shares_within_0.3_eV_of_the_conduction_band_bottom_percent": {"S 3p": 22, "Cu 3d": 10, "the rest": 68}, "shares_of_the_highest_filled_state_percent": {"Cu 3d": 51, "S 3p": 45, "the rest": 3}, "shares_of_the_lowest_empty_state_percent": {"S 3p": 20, "Cu 3d": 6, "the rest": 73}}, "ground_state": {"method": "r²SCAN", "program": "our DFT code", "energy_above_hull_meV_per_atom": 0, "magnetic_order": "none"}, "notes_on_the_results": {"notes": ["The highest energy at which K 3p holds most of the states is −14.32 eV, and the next band begins 0.35 eV above that.", "The rest of the states lies in shells that aren't named, such as most elements' outer s, or in no orbital, as between the atoms. At the conduction-band bottom it is so large that the named shells are a poor description. Most metals' empty p shells aren't projected on, so their neighbours' counts and shares take in part of that weight."]}, "run_times": {"this_property": ["Our DFT code, r²SCAN single point with density of states, 2 runs (17 atoms, 100 k-points, 567-point k-mesh for the density of states): 74 s to 2.0 min each on 16 vCPUs (Intel Xeon).", "Of these, the runs added for the analysis of the shells (methods run: r²SCAN) used 32 vCPU-minutes.", "Of these, the runs added for the analysis of the band edges (methods run: r²SCAN) used 20 vCPU-minutes.", "A calculation may also rest on runs that weren't added for it."]}}